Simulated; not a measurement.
{"material": "Pm-3m Fe₄N(110) on Fd-3m La₂Hf₂O₇(110)", "family": "metals on semiconductors and insulators", "design": {"substrate": "La2Hf2O7", "film": "Fe4N", "fit": 1}, "method": "One abrupt interface between two stoichiometric slabs in vacuum, at 0 K, with the film strained to the substrate. Indices are on the axes of each space group's standard setting. Each crystal was relaxed beforehand in r²SCAN+rVV10 in VASP. The learned potential PET-MAD ranked its faces and endings, and with D3 chose the arrangement, and but for magnetic metals and some other magnets set the film's thinning and inner displacements and each slab's far face, which DFT holds as they are. r²SCAN+rVV10 in our DFT code (PAW, 480 eV, dipole correction) relaxed up to 6 Å on each side of the interface, and the same atoms of each slab alone, for up to three pairs of endings. The values are those of the pair with the highest work of separation less the cost of its two cuts, which is the potential's less what the bare slabs gain in DFT. Band edges are those of the unstrained bulk crystals in HSE06, plus any spin–orbit shift from r²SCAN in VASP, lined up by the atoms' potentials in each slab's middle, and followed to the interface along any field there.", "check_against_measurements": {"summary": "The barriers were compared with published measurements on 249 pairs, whatever face was measured and with a pair's two barriers related by its measured gap, and were 0.45 eV off for electrons and 0.53 for holes (root mean square), with the largest misses on wide gaps. Their differences between two substrates under one metal beat predicting none, though for electrons only narrowly without the gaps of over 5 eV, but those between two metals on one substrate didn't: they were 0.44 eV off against 0.38, though 70% of those measured at 0.2 eV or more had the right sign. The works were compared with those of 62 pairs, mostly from liquid drops on ceramics or glass and then raised by 28% (the median by which the solid metals' calculated surface energies exceed their liquids' measured surface tensions), and were 0.76 J/m² too high on average, most of all on nitrides, SiC and diamond, and their differences were worse than predicting none (1.04 against 0.54 J/m²). The dipole is unchecked. Where two metals' barriers were calculated to differ by 0.65 eV or more, the measured difference was typically a third of that, so a ranking of metals is the calculation's, and may not hold in real contacts. The 25 electron barriers that were calculated at 0.6 eV or less, with 1.5 eV or more for holes, were 0.5 eV too low on average. About a fifth of the library was added after this comparison: most of its magnets, ordered alloys and semimetals, every crystal of over 24 atoms, and those with Pr, Nd or a noble gas. Eleven electron barriers with those metals, seven of them Cr's, were then 0.77 eV off, or 0.43 without Cr on BN, which was 2.2 eV too low. Three more were stopped unfinished.", "properties": {"electron barrier": {"bar": "missed, with an error in a change of substrate of 0.63 eV, against a bar of 0.40 and 1.31 for predicting no change", "least_change_taken_as_resolved": "0.65 eV"}, "hole barrier": {"bar": "missed, with an error in a change of substrate of 0.80 eV, against a bar of 0.40 and 1.71 for predicting no change", "least_change_taken_as_resolved": "0.8 eV"}}, "failed": {"a barrier's change between two metals on one substrate": "an error of 0.44 eV, against a bar of 0.40 and 0.38 for predicting no change", "work of separation": "an error in a change of 1.04 J/m², against a bar of 0.45 and 0.54 for predicting no change"}}, "known_limit": "Against measurements of liquid metals on crystals with a gap, this method's works of separation did worse than predicting no change. They are those of ideal, clean faces, and can be many times the measured ones, above all on diamond, SiC and nitrides. Our DFT code often warns that a k-mesh, which is shifted off Γ, lacks the crystal's symmetry. For 107 bulk crystals with that warning, the HSE06 gaps were within 0.1 eV of VASP's. Its effect on the slabs is untested.", "warnings": ["r²SCAN often makes a magnetic metal's moments too large, as it may Fe₄N's.", "Nothing tests how far the two crystals would react in time, or whether this interface could be grown. Other faces, endings or oxygen contents can give very different values."], "caution": "Some of these results are doubtful; see the notes after them.", "substrate": {"formula": "La2Hf2O7", "space_group": "Fd-3m", "lattice_lengths_A": [10.736, 10.736, 10.736], "face": "(110)", "cells_in_the_ending": 1, "outer_planes_before_relaxing": "O₂, LaHf at 0.3 Å, O₂ at 0.7 Å, La₂Hf₂O₆ at 2.2 Å (the cut goes through a plane of O₄, and leaves it partly filled, with O₂)", "on_the_relaxed_bare_face": "each element's outermost atom lies at a depth of 0.0 Å for O, 0.2 Å for La and 0.3 Å for Hf", "hse06_gap_eV": 5.9, "r2scan_rvv10_gap_without_spin_orbit_coupling_eV": 4.76, "spin_orbit_coupling_included": true, "bare_ionisation_energy_eV": 6.66, "bare_electron_affinity_eV": 0.76}, "film": {"formula": "Fe4N", "space_group": "Pm-3m", "lattice_lengths_A": [3.789, 3.789, 3.789], "face": "(110)", "cells_in_the_ending": 1, "outer_planes_before_relaxing": "Fe₂, Fe₂N at 1.3 Å, Fe₂ at 2.7 Å", "on_the_relaxed_bare_face": "each element's outermost atom lies at a depth of 0.0 Å for Fe and 1.1 Å for N", "note": "The lattice lengths are the unstrained crystal's, and the bare levels the strained film's.", "bare_work_function_eV": 4.02}, "fit": "4 cells of Fe₄N(110) on 1 of La₂Hf₂O₇(110), with [001] along [1-10], in 81.5 Å² and 210 atoms; the film is strained by +0.2% and +0.2% in the plane and −0.2% along its normal", "values": {"electron_barrier_eV": 1.76, "hole_barrier_eV": 4.15, "work_of_separation_J_per_m2": 1.47, "shortest_distance_across_A": 1.96, "interface_dipole_eV": 1.51}, "standard_errors": {"work_of_separation_J_per_m2": 0.08, "electron_barrier_eV": 0.21, "hole_barrier_eV": 0.21, "interface_dipole_eV": 0.23, "shortest_distance_across_A": 0.03}, "definitions": {"electron_barrier_eV": "The substrate's conduction edge less the Fermi level.", "hole_barrier_eV": "The Fermi level less the substrate's valence edge.", "work_of_separation_J_per_m2": "The energy to part the interface into two relaxed slabs, with the film still strained.", "shortest_distance_across_A": "The shortest distance between an atom of the substrate and one of the film.", "interface_dipole_eV": "How far joining raises the film's levels against the substrate's, from where a common vacuum level puts them.", "standard_errors": "Rough allowances for tied endings, a field in a slab, charge in r²SCAN's bands or a semimetal's gap on the k-mesh. They aren't statistical, and leave out the method's own error."}, "search": ["the learned potential PET-MAD, with D3's dispersion, relaxed 32 placings of 3 pairs of endings, and has a work of separation of 1.72 J/m² for this one", "La₂Hf₂O₇ ends, before relaxing and in one cell of its face, in O₂, LaHf at 0.3 Å, O₂ at 0.7 Å, La₂Hf₂O₆ at 2.2 Å (the cut goes through a plane of O₄, and leaves it partly filled, with O₂)", "Fe₄N ends, before relaxing and in one cell of its face, in Fe₂, Fe₂N at 1.3 Å, Fe₂ at 2.7 Å", "the potential has no spin, and was given Cr in place of Fe", "in the search, magnetic Fe₄N kept its bulk's structure throughout"], "other_endings": ["in the same DFT with Fe₄N ending in Fe₂N, Fe₂ at 1.3 Å, Fe₂N at 2.7 Å, which ranks 0.14 J/m² behind: electron barrier 2.18 eV, hole barrier 3.72 eV, dipole +1.06 eV and work of separation 1.32 J/m², with a bare work function of 4.00 eV for Fe₄N and Fe–O nearest across (its joined cell's furthest atom, of Fe, moved 0.37 Å)", "in the same DFT with Fe₄N ending in Fe, Fe₂N at 1.3 Å, Fe₂ at 2.7 Å (the cut goes through a plane of Fe₂, and leaves it partly filled, with Fe), which ranks 0.34 J/m² behind: electron barrier 1.96 eV, hole barrier 3.94 eV, dipole +0.98 eV and work of separation 1.41 J/m², with a bare work function of 3.70 eV for Fe₄N and Fe–O nearest across (its joined cell's furthest atom, of O, moved 1.51 Å; less sure, for a rearranged joined cell and an unsettled relaxation)", "another pair of endings ties with the first, in this ranking or in the potential's alone, so its values could have come first"], "bonding": "shortest distance across 1.96 Å (Fe–O, the film's atom first); contacts within 1.17 times their covalent radii and 0.7 Å of both atoms' shortest: Fe–O 7.4 per nm² at 1.96–2.05 Å, Fe–Hf 2.5 per nm² at 3.11–3.51 Å, Fe–La 1.2 per nm² at 3.13 Å", "magnetism": ["bulk Fe₄N is ferromagnetic, with 2.7 to 3.1 µB on Fe and 10.9 µB for each formula unit, which came lowest from 6 collinear starts in VASP's r²SCAN before it was relaxed, by 132 meV for each magnetic atom; longer and non-collinear orders weren't tried, and the real crystal's may differ", "in our DFT code's spheres, which differ from VASP's, its magnetic atoms nearest the interface have 2.4 to 3.0 µB on Fe, against 2.8 µB on Fe at the bare face; inside the slab they have 2.5 to 3.1 µB on Fe", "with spins started as in the bulk, the joined cell has 222.9 µB, and its parts 226.1"], "moments_of_the_structures_atoms_bohr_magnetons": [0.0, 0.0, -0.0, -0.0, 0.0, 0.0, -0.0, -0.0, 0.0, 0.0, -0.0, 0.0, 0.0, 0.0, 0.0, -0.0, 0.0, 0.0, 0.0, 0.0, 0.0, -0.0, 0.0, 0.0, 0.0, -0.0, -0.0, 0.0, -0.0, -0.0, 0.0, 0.0, -0.0, 0.0, 0.0, -0.0, -0.0, 0.0, 0.0, 0.0, 0.0, 0.0, -0.0, -0.0, 0.0, 0.0, 0.0, 0.0, 0.0, 0.0, 0.0, 0.0, 0.0, 0.0, -0.0, -0.0, 0.0, -0.0, -0.0, 0.0, -0.0, 0.0, 0.0, -0.0, -0.0, -0.0, -0.0, -0.0, 0.0, 0.0, 0.0, 0.0, 0.0, 0.0, -0.0, -0.0, -0.0, 0.0, -0.0, -0.0, 0.0, -0.0, 0.0, 0.0, 0.0, 0.0, -0.0, -0.0, -0.0, -0.0, 0.0, -0.0, -0.0, 0.0, 0.0, 0.0, -0.0, -0.0, -0.0, -0.0, -0.0, -0.01, -0.01, -0.0, 0.04, 0.04, -0.04, -0.04, 0.05, 0.05, 3.25, 2.59, 0.07, 2.53, 2.53, 3.1, 2.55, 0.09, 2.52, 2.52, 3.12, 2.52, 0.07, 2.48, 2.52, 3.12, 2.51, 0.07, 2.44, 2.57, 3.05, 2.46, 0.07, 2.67, 2.38, 3.25, 2.59, 0.07, 2.53, 2.53, 3.1, 2.55, 0.09, 2.51, 2.52, 3.12, 2.53, 0.08, 2.54, 2.52, 3.11, 2.52, 0.07, 2.55, 2.5, 3.06, 2.63, 0.04, 2.98, 2.87, 3.25, 2.59, 0.07, 2.53, 2.53, 3.1, 2.55, 0.09, 2.52, 2.52, 3.12, 2.52, 0.07, 2.48, 2.52, 3.13, 2.5, 0.07, 2.44, 2.57, 3.02, 2.5, 0.07, 2.67, 2.38, 3.25, 2.59, 0.07, 2.53, 2.53, 3.1, 2.55, 0.09, 2.51, 2.52, 3.12, 2.53, 0.08, 2.54, 2.52, 3.11, 2.52, 0.07, 2.55, 2.5, 3.01, 2.62, 0.04, 2.98, 2.87], "structure": {"cell_A": [[7.592, 0.0, 0.0], [0.0, 10.736, 0.0], [0.0, 0.0, 46.08]], "symbols": "O O La Hf O O La La Hf Hf O O O O O O O O O O La La Hf Hf O O O O La La Hf Hf O O O O O O O O O O La La Hf Hf O O O O La La Hf Hf O O O O O O O O O O La La Hf Hf O O O O La La Hf Hf O O O O O O O O O O La La Hf Hf O O O O La La Hf Hf O O O O O O O O La Hf O O Fe Fe N Fe Fe Fe Fe N Fe Fe Fe Fe N Fe Fe Fe Fe N Fe Fe Fe Fe N Fe Fe Fe Fe N Fe Fe Fe Fe N Fe Fe Fe Fe N Fe Fe Fe Fe N Fe Fe Fe Fe N Fe Fe Fe Fe N Fe Fe Fe Fe N Fe Fe Fe Fe N Fe Fe Fe Fe N Fe Fe Fe Fe N Fe Fe Fe Fe N Fe Fe Fe Fe N Fe Fe Fe Fe N Fe Fe Fe Fe N Fe Fe Fe Fe N Fe Fe", "substrate_atoms": 110, "positions_from_the_learned_potential_A": [[5.9, 8.11, 6.52], [1.69, 8.11, 6.52], [3.79, 9.57, 6.73], [7.59, 9.23, 6.86], [1.48, 0.01, 7.08], [6.12, 0.01, 7.08], [1.92, 6.7, 8.49], [5.67, 6.7, 8.49], [1.8, 1.2, 8.68], [5.79, 1.2, 8.68], [3.79, 8.3, 8.54], [0.0, 5.51, 8.63], [0.0, 2.12, 8.61], [3.8, 0.72, 8.36], [0.0, 8.55, 8.67], [3.8, 5.18, 8.6], [1.58, 10.7, 10.18], [2.26, 2.7, 10.04], [5.34, 2.7, 10.04], [6.01, 10.7, 10.18], [7.59, 4.04, 10.34], [3.8, 9.26, 10.58], [7.59, 9.32, 10.57], [3.79, 4.1, 10.37], [6.01, 8.07, 10.85], [5.35, 5.36, 10.87], [2.24, 5.36, 10.87], [1.58, 8.07, 10.86], [5.69, 1.34, 12.39], [1.9, 1.34, 12.39], [5.69, 6.71, 12.39], [1.9, 6.71, 12.39], [7.59, 2.68, 12.39], [3.8, 10.74, 12.39], [3.8, 7.57, 12.39], [0.0, 5.85, 12.39], [3.8, 3.16, 12.39], [0.0, 10.26, 12.39], [5.35, 5.37, 13.95], [6.03, 8.05, 13.95], [1.56, 8.05, 13.95], [2.24, 5.37, 13.95], [3.8, 9.39, 14.29], [0.0, 4.03, 14.29], [3.8, 4.03, 14.29], [0.0, 9.39, 14.29], [2.24, 2.68, 14.63], [1.56, 10.74, 14.63], [6.03, 10.74, 14.63], [5.35, 2.68, 14.63], [1.9, 6.71, 16.19], [5.69, 6.71, 16.19], [1.9, 1.34, 16.19], [5.69, 1.34, 16.19], [3.8, 8.05, 16.19], [0.0, 5.37, 16.19], [0.0, 2.2, 16.19], [3.8, 0.48, 16.19], [0.0, 8.53, 16.19], [3.8, 4.89, 16.19], [1.56, 0.0, 17.74], [2.24, 2.68, 17.74], [5.35, 2.68, 17.74], [6.03, 0.0, 17.74], [0.0, 4.03, 18.08], [3.8, 9.39, 18.08], [0.0, 9.39, 18.08], [3.8, 4.03, 18.08], [6.03, 8.05, 18.42], [5.35, 5.37, 18.42], [2.24, 5.37, 18.42], [1.56, 8.05, 18.42], [5.67, 1.4, 19.91], [1.9, 1.39, 19.9], [5.71, 6.67, 19.95], [1.88, 6.67, 19.95], [0.0, 2.71, 20.04], [3.8, 0.04, 19.96], [3.8, 7.56, 19.99], [7.59, 5.87, 19.95], [3.8, 3.17, 20.03], [0.0, 10.3, 20.0], [5.37, 5.33, 21.5], [6.06, 8.05, 21.52], [1.54, 8.05, 21.52], [2.22, 5.33, 21.49], [3.8, 9.27, 21.73], [7.59, 4.0, 22.06], [3.8, 4.1, 22.01], [7.59, 9.36, 21.83], [2.25, 2.73, 22.42], [1.63, 10.72, 22.22], [5.96, 10.72, 22.22], [5.34, 2.72, 22.42], [1.93, 6.69, 23.72], [5.66, 6.69, 23.72], [1.83, 1.24, 23.7], [5.77, 1.24, 23.7], [3.8, 8.21, 23.71], [0.0, 5.5, 23.73], [0.0, 2.08, 23.86], [3.8, 0.8, 24.04], [7.59, 8.83, 23.79], [3.8, 5.21, 23.73], [1.54, 0.14, 25.55], [6.05, 0.14, 25.55], [3.79, 9.61, 25.56], [0.0, 9.41, 25.74], [5.9, 8.01, 25.76], [1.7, 8.02, 25.76], [3.8, 6.86, 39.56], [3.8, 9.55, 39.56], [5.7, 9.55, 39.56], [5.7, 5.52, 38.23], [5.7, 8.21, 38.23], [3.8, 9.55, 36.89], [3.8, 6.86, 36.89], [5.7, 6.86, 36.89], [5.7, 8.21, 35.55], [5.7, 5.52, 35.55], [3.8, 6.86, 34.21], [3.8, 9.55, 34.21], [5.7, 9.55, 34.21], [5.7, 5.52, 32.88], [5.7, 8.21, 32.88], [3.8, 9.55, 31.54], [3.8, 6.86, 31.54], [5.7, 6.86, 31.54], [5.7, 8.21, 30.2], [5.7, 5.52, 30.2], [3.8, 6.86, 28.86], [3.8, 9.55, 28.86], [5.7, 9.55, 28.86], [5.7, 5.52, 27.53], [5.7, 8.21, 27.53], [3.8, 1.5, 39.56], [3.8, 4.18, 39.56], [5.7, 4.18, 39.56], [5.7, 0.15, 38.23], [5.7, 2.84, 38.23], [3.8, 4.18, 36.89], [3.8, 1.5, 36.89], [5.7, 1.5, 36.89], [5.7, 2.84, 35.55], [5.7, 0.15, 35.55], [3.8, 1.5, 34.21], [3.8, 4.18, 34.21], [5.7, 4.18, 34.21], [5.7, 0.15, 32.88], [5.7, 2.84, 32.88], [3.8, 4.18, 31.54], [3.8, 1.5, 31.54], [5.7, 1.5, 31.54], [5.7, 2.84, 30.2], [5.7, 0.15, 30.2], [3.8, 1.5, 28.86], [3.8, 4.18, 28.86], [5.7, 4.18, 28.86], [5.7, 0.15, 27.53], [5.7, 2.84, 27.53], [0.0, 6.86, 39.56], [0.0, 9.55, 39.56], [1.9, 9.55, 39.56], [1.9, 5.52, 38.23], [1.9, 8.21, 38.23], [0.0, 9.55, 36.89], [0.0, 6.86, 36.89], [1.9, 6.86, 36.89], [1.9, 8.21, 35.55], [1.9, 5.52, 35.55], [0.0, 6.86, 34.21], [0.0, 9.55, 34.21], [1.9, 9.55, 34.21], [1.9, 5.52, 32.88], [1.9, 8.21, 32.88], [0.0, 9.55, 31.54], [0.0, 6.86, 31.54], [1.9, 6.86, 31.54], [1.9, 8.21, 30.2], [1.9, 5.52, 30.2], [0.0, 6.86, 28.86], [0.0, 9.55, 28.86], [1.9, 9.55, 28.86], [1.9, 5.52, 27.53], [1.9, 8.21, 27.53], [0.0, 1.5, 39.56], [0.0, 4.18, 39.56], [1.9, 4.18, 39.56], [1.9, 0.15, 38.23], [1.9, 2.84, 38.23], [0.0, 4.18, 36.89], [0.0, 1.5, 36.89], [1.9, 1.5, 36.89], [1.9, 2.84, 35.55], [1.9, 0.15, 35.55], [0.0, 1.5, 34.21], [0.0, 4.18, 34.21], [1.9, 4.18, 34.21], [1.9, 0.15, 32.88], [1.9, 2.84, 32.88], [0.0, 4.18, 31.54], [0.0, 1.5, 31.54], [1.9, 1.5, 31.54], [1.9, 2.84, 30.2], [1.9, 0.15, 30.2], [0.0, 1.5, 28.86], [0.0, 4.18, 28.86], [1.9, 4.18, 28.86], [1.9, 0.15, 27.53], [1.9, 2.84, 27.53]], "relaxed_positions_A": [[5.9, 8.11, 6.52], [1.69, 8.11, 6.52], [3.79, 9.57, 6.73], [7.59, 9.23, 6.86], [1.48, 0.01, 7.08], [6.12, 0.01, 7.08], [1.92, 6.7, 8.49], [5.67, 6.7, 8.49], [1.8, 1.2, 8.68], [5.79, 1.2, 8.68], [3.79, 8.3, 8.54], [0.0, 5.51, 8.63], [0.0, 2.12, 8.61], [3.8, 0.72, 8.36], [0.0, 8.55, 8.67], [3.8, 5.18, 8.6], [1.58, 10.7, 10.18], [2.26, 2.7, 10.04], [5.34, 2.7, 10.04], [6.01, 10.7, 10.18], [7.59, 4.04, 10.34], [3.8, 9.26, 10.58], [7.59, 9.32, 10.57], [3.79, 4.1, 10.37], [6.01, 8.07, 10.85], [5.35, 5.36, 10.87], [2.24, 5.36, 10.87], [1.58, 8.07, 10.86], [5.69, 1.34, 12.39], [1.9, 1.34, 12.39], [5.69, 6.71, 12.39], [1.9, 6.71, 12.39], [7.59, 2.68, 12.39], [3.8, 10.74, 12.39], [3.8, 7.57, 12.39], [0.0, 5.85, 12.39], [3.8, 3.16, 12.39], [0.0, 10.26, 12.39], [5.35, 5.37, 13.95], [6.03, 8.05, 13.95], [1.56, 8.05, 13.95], [2.24, 5.37, 13.95], [3.8, 9.39, 14.29], [0.0, 4.03, 14.29], [3.8, 4.03, 14.29], [0.0, 9.39, 14.29], [2.24, 2.68, 14.63], [1.56, 10.74, 14.63], [6.03, 10.74, 14.63], [5.35, 2.68, 14.63], [1.9, 6.71, 16.19], [5.69, 6.71, 16.19], [1.9, 1.34, 16.19], [5.69, 1.34, 16.19], [3.8, 8.05, 16.19], [0.0, 5.37, 16.19], [0.0, 2.2, 16.19], [3.8, 0.48, 16.19], [0.0, 8.53, 16.19], [3.8, 4.89, 16.19], [1.56, 0.0, 17.74], [2.24, 2.68, 17.74], [5.35, 2.68, 17.74], [6.03, 0.0, 17.74], [0.0, 4.03, 18.08], [3.8, 9.39, 18.08], [0.0, 9.39, 18.08], [3.8, 4.03, 18.08], [6.03, 8.05, 18.42], [5.35, 5.37, 18.42], [2.24, 5.37, 18.42], [1.56, 8.05, 18.42], [5.68, 1.39, 19.96], [1.92, 1.39, 19.96], [5.71, 6.68, 19.97], [1.89, 6.68, 19.97], [0.0, 2.7, 20.0], [3.8, 0.02, 19.97], [3.8, 7.58, 19.98], [7.59, 5.88, 19.93], [3.8, 3.16, 20.0], [-0.0, 10.25, 20.0], [5.38, 5.32, 21.49], [6.03, 8.04, 21.53], [1.56, 8.04, 21.53], [2.21, 5.32, 21.49], [3.8, 9.31, 21.8], [7.59, 3.98, 22.04], [3.8, 4.09, 21.99], [7.59, 9.33, 21.87], [2.26, 2.69, 22.32], [1.57, 10.71, 22.24], [6.02, 10.71, 22.24], [5.33, 2.69, 22.32], [1.92, 6.64, 23.73], [5.67, 6.64, 23.73], [1.84, 1.26, 23.71], [5.75, 1.26, 23.71], [3.8, 8.15, 23.74], [-0.0, 5.45, 23.72], [-0.0, 2.07, 23.72], [3.8, 0.59, 23.85], [7.59, 8.54, 23.79], [3.8, 5.14, 23.72], [1.48, -0.07, 25.29], [6.11, -0.07, 25.29], [3.8, 9.56, 25.56], [-0.0, 9.22, 25.7], [5.88, 7.89, 25.93], [1.71, 7.89, 25.93], [3.8, 7.74, 39.26], [3.8, 10.43, 39.26], [5.69, 10.43, 39.26], [5.69, 6.4, 37.92], [5.69, 9.09, 37.92], [3.8, 10.43, 36.58], [3.8, 7.74, 36.58], [5.69, 7.74, 36.58], [5.69, 9.09, 35.25], [5.69, 6.4, 35.25], [3.8, 7.74, 33.91], [3.8, 10.43, 33.91], [5.69, 10.43, 33.91], [5.69, 6.4, 32.57], [5.69, 9.09, 32.57], [3.8, 10.51, 31.22], [3.8, 7.76, 31.3], [5.69, 7.71, 31.25], [5.69, 9.16, 30.09], [5.68, 6.34, 29.88], [3.8, 7.58, 28.75], [3.8, 10.36, 28.59], [5.69, 10.37, 28.59], [5.77, 6.47, 27.27], [5.71, 8.71, 27.75], [3.8, 2.37, 39.26], [3.8, 5.06, 39.26], [5.69, 5.06, 39.26], [5.69, 1.03, 37.92], [5.69, 3.72, 37.92], [3.8, 5.06, 36.58], [3.8, 2.37, 36.58], [5.69, 2.37, 36.58], [5.69, 3.72, 35.25], [5.69, 1.03, 35.25], [3.8, 2.37, 33.91], [3.8, 5.06, 33.91], [5.69, 5.06, 33.91], [5.69, 1.03, 32.57], [5.69, 3.72, 32.57], [3.8, 5.08, 31.2], [3.8, 2.43, 31.22], [5.69, 2.38, 31.21], [5.68, 3.75, 29.88], [5.71, 1.1, 29.8], [3.8, 2.18, 28.5], [3.8, 4.94, 28.5], [5.69, 4.97, 28.38], [5.98, 0.92, 27.09], [5.7, 3.25, 27.41], [-0.0, 7.74, 39.26], [-0.0, 10.43, 39.26], [1.9, 10.43, 39.26], [1.9, 6.4, 37.92], [1.9, 9.09, 37.92], [-0.0, 10.43, 36.58], [-0.0, 7.74, 36.58], [1.9, 7.74, 36.58], [1.9, 9.09, 35.25], [1.9, 6.4, 35.25], [-0.0, 7.74, 33.91], [-0.0, 10.43, 33.91], [1.9, 10.43, 33.91], [1.9, 6.4, 32.57], [1.9, 9.09, 32.57], [-0.0, 10.5, 31.24], [-0.0, 7.74, 31.31], [1.9, 7.71, 31.25], [1.91, 9.16, 30.09], [1.91, 6.34, 29.88], [0.0, 7.57, 28.8], [-0.0, 10.25, 28.64], [1.9, 10.37, 28.59], [1.83, 6.47, 27.27], [1.88, 8.71, 27.75], [-0.0, 2.37, 39.26], [-0.0, 5.06, 39.26], [1.9, 5.06, 39.26], [1.9, 1.03, 37.92], [1.9, 3.72, 37.92], [-0.0, 5.06, 36.58], [-0.0, 2.37, 36.58], [1.9, 2.37, 36.58], [1.9, 3.72, 35.25], [1.9, 1.03, 35.25], [-0.0, 2.37, 33.91], [-0.0, 5.06, 33.91], [1.9, 5.06, 33.91], [1.9, 1.03, 32.57], [1.9, 3.72, 32.57], [-0.0, 5.09, 31.19], [-0.0, 2.43, 31.23], [1.9, 2.38, 31.21], [1.91, 3.75, 29.88], [1.89, 1.1, 29.8], [-0.0, 2.24, 28.6], [-0.0, 4.91, 28.57], [1.9, 4.97, 28.38], [1.61, 0.92, 27.09], [1.89, 3.25, 27.41]], "largest_force_eV_per_A": 0.069}, "notes_on_the_results": {"warnings": ["La₂Hf₂O₇'s bare levels, and so the dipole, are those of its partly filled plane, and may be far from a real surface's. So may the line-up, where the crystals hardly bond."]}, "run_times": ["structure search with the learned potential PET-MAD and D3 (210 atoms): 554 s on 16 vCPUs (AMD EPYC).", "r²SCAN+rVV10 potentials and edges of a bulk crystal in our DFT code (22 atoms): 9 s on 16 vCPUs (AMD EPYC).", "HSE06 band edges of a bulk crystal in our DFT code (22 atoms): 20 s on 60 vCPUs (AMD EPYC).", "r²SCAN+rVV10 relaxation of a slab in our DFT code, 13 runs (100 to 210 atoms): 110 to 4,765 s each on 16 vCPUs (AMD EPYC, Intel Xeon).", "r²SCAN+rVV10 single point of a slab in our DFT code, 3 runs (210 atoms): 437 to 471 s each on 60 vCPUs (Intel Xeon).", "r²SCAN+rVV10 single point of a slab in our DFT code, 4 runs (100 to 110 atoms): 106 to 339 s each on 16 vCPUs (AMD EPYC, Intel Xeon)."]}